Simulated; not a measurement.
{"title": "Diffusion of Ag through hexagonal MoC, as an interstitial", "series": ["Ag in conducting carbides, between the sites", "Guests in hexagonal MoC, between the sites"], "method": "Plane-wave PAW DFT in our DFT code, in a neutral periodic cell of the ideal crystal, of fixed size, at 0 K, with no zero-point energy or spin–orbit coupling. The learned potential PET-OMat-S 1.0 proposed starting structures, and gives none of the values. r²SCAN relaxed them with quicker settings: a 2×2×2 k-mesh, a smearing of 0.2 eV, coarser grids, larger cores for a host's late metals, and plane waves that fade out around 390 eV. r²SCAN's energies are single points at those structures, on a 6×6×6 mesh (interpolated from a coarser one) with that cutoff at 450 eV and a search for lower electronic and magnetic states, and are extrapolated from a smearing of 0.1 eV to none. PBEsol, RPBE and optB86b-vdW gave single points on the coarse mesh, with spin only where r²SCAN has moments and with those structures stretched to each one's own lattice, and take r²SCAN's correction for the mesh. HSE06 did likewise at r²SCAN's lattice, for r²SCAN's lowest form and highest saddle alone, though a hybrid on so coarse a mesh is unreliable in a conductor.", "search": "The potential found 18 forms and tried 101 paths between them. r²SCAN then made 22 relaxations, screened the saddles that could matter by single points, and made 13 climbing-image elastic bands, from bent starts. No saddle's vibrations were calculated. The search lets the guest push out a host atom that stays near, but adds no other defect to the ideal crystal. This is diffusion through the perfect lattice, while in a real film grain boundaries are often much faster.", "definitions": "The migration barrier is the highest saddle of the lowest path found on which the guest can travel without end, over the defect's lowest form. The highest saddle over the guest's own element is the solution energy plus the barrier. The guest comes from face-centred cubic Ag. The host's formation energy takes its carbon from diamond. A relaxation volume is by how much the defect would swell the crystal at a fixed shape (which the bulk modulus also assumes), and directions are on the conventional cell's three axes.", "known_errors": "Interstitials' barriers in compounds haven't been checked against measurements. In tests, a final mesh 1.6 times as dense moved 9 barriers by 0.01 eV on average (0.4% of their size, and 0.03 eV at most), and 21 vacancies' formation energies by 0.03 eV on average (1.4% of their size, and 0.13 eV at most). Cells of twice the size moved 14 barriers by 0.09 eV on average (3.0% of their size, and 0.39 eV at most), and 12 vacancies' formation energies by 0.07 eV on average (2.3% of their size, and 0.29 eV at most). VASP in our DFT code's place moved 7 barriers by 0.01 eV on average (0.3% of their size, and 0.02 eV at most), and 4 vacancies' formation energies by 0.01 eV on average (0.3% of their size, and 0.02 eV at most). The search can miss a lower path or form. Of 53 routes that a test searched again, twice as hard and with other potentials, 4 ended with a saddle or a resting form over 0.1 eV lower, and 2 with one that much higher, by up to 23% of the barrier. ", "host": {"name": "hexagonal MoC", "structure": "WC type", "space_group": "P-6m2 (187)", "r²SCAN lattice constants, Å": [2.912, 2.912, 2.817], "r²SCAN bulk modulus, GPa": 365, "supercell": "128 sites, at least 11.27 Å from their images", "formation energy, eV per atom": {"r²SCAN": -0.21, "PBEsol": -0.23, "RPBE": -0.18, "optB86b-vdW": -0.23}, "r²SCAN mean Bader charges, e": {"Mo": 1.34, "C": -1.34}, "r²SCAN chemical potentials, in eV from the pure elements'": {"Mo-rich": {"Mo": 0.0, "C": -0.43}, "C-rich": {"Mo": -0.43, "C": 0.0}}}, "values": {"migration barrier, eV": {"r²SCAN": 1.9, "PBEsol": 1.9, "RPBE": 1.77, "optB86b-vdW": 1.84, "HSE06": 2.04}, "solution energy, eV": {"r²SCAN": 11.61, "PBEsol": 11.19, "RPBE": 11.25, "optB86b-vdW": 11.23}, "highest saddle over the guest's own element, eV": {"r²SCAN": 13.51, "PBEsol": 13.09, "RPBE": 13.02, "optB86b-vdW": 13.08}, "directions": "That barrier is for travel within the (0 0 1) plane or any equivalent.", "migration barrier in all three dimensions, eV": {"r²SCAN": 3.14, "PBEsol": 3.57, "RPBE": 3.14, "optB86b-vdW": 3.32}, "with the guest never resting on a host atom's site": {"lowest such form over the lowest of all, eV": {"r²SCAN": 1.19, "PBEsol": 1.39, "RPBE": 1.2, "optB86b-vdW": 1.25}, "migration barrier from that form, eV": {"r²SCAN": 3.24, "PBEsol": 3.61, "RPBE": 3.29, "optB86b-vdW": 3.44}}, "agreement": "r²SCAN, PBEsol, RPBE and optB86b-vdW put the migration barrier from 1.77 to 1.90 eV, a spread of 7% of r²SCAN's value."}, "rates": {"about": "Each is log₁₀ of a rate in s⁻¹, as ν exp(−E/kT) with that functional's energy. ν is 5.7 THz, the frequency in a sine-shaped well of the limiting hop's r²SCAN height, length and mass. That leaves out the entropy and the number of equivalent hops, which can add two or more decades, and an error of 0.1 eV is 0.75 decades at 400 °C.", "one interstitial's passages over the highest saddle": {"100 °C": {"r²SCAN": -13.0, "PBEsol": -13.0, "RPBE": -11.1, "optB86b-vdW": -12.1}, "400 °C": {"r²SCAN": -1.5, "PBEsol": -1.5, "RPBE": -0.5, "optB86b-vdW": -1.0}, "800 °C": {"r²SCAN": 3.8, "PBEsol": 3.8, "RPBE": 4.4, "optB86b-vdW": 4.1}}}, "the lowest form, in r²SCAN": {"form": "The guest is on a site of C, 0.2 Å from its centre. An atom of C (2.0 Å from the guest) lies off the sites, 1.54 Å from an atom of C.", "guest's nearest atoms' distances, Å": {"C": [2.05], "Mo": [2.34, 2.34, 2.43, 2.43, 2.48, 2.48]}, "guest's Bader charge, e": -0.28, "guest's Bader volume, Å³": 12.6, "guest's moment, μB": 0.0, "relaxation volume, Å³": 20.1, "atoms around the guest (x y z from it, Å)": "C 1.74 -1.08 0.00; Mo -1.58 0.77 -1.55; Mo -1.58 0.77 1.55; Mo 1.71 0.73 -1.56; Mo 1.71 0.73 1.56; Mo 0.09 -1.95 1.53; Mo 0.08 -1.95 -1.54; C -1.42 2.37 0.00; C 1.59 2.33 0.00; C 0.08 -0.16 2.83; C 0.08 -0.16 -2.83; C -2.88 -0.15 0.00; C -1.34 -2.69 0.00; C 3.03 -0.24 0.00; C 1.61 -2.62 0.00; Mo 0.10 3.17 -1.41; Mo 0.10 3.17 1.41"}, "the highest saddle, in r²SCAN": {"on a hop in which": "an atom of C moves 1.97 Å and the guest moves 1.48 Å", "guest's nearest atoms' distances, Å": {"C": [2.08, 2.09, 2.17], "Mo": [2.33, 2.34, 2.4, 2.4, 2.64, 2.64]}, "guest's Bader charge, e": -0.19, "guest's Bader volume, Å³": 12.3, "guest's moment, μB": 0.0, "relaxation volume, Å³": 21.8, "atoms around the guest (x y z from it, Å)": "C -0.46 -2.03 0.00; C 0.82 1.92 0.00; C -2.05 0.71 0.00; Mo 1.14 -1.28 1.59; Mo 1.14 -1.28 -1.59; Mo -0.58 1.71 -1.58; Mo -0.58 1.71 1.58; Mo -1.95 -1.05 1.43; Mo -1.95 -1.05 -1.43; C 1.01 0.65 2.82; C 1.01 0.65 -2.82; C 2.49 -1.93 0.00; Mo 2.45 1.54 -1.41; Mo 2.45 1.54 1.41; C -0.42 3.24 0.00; C -0.46 -1.91 2.85; C -0.46 -1.91 -2.85"}, "path": {"about": "Energies here are r²SCAN's with the quicker settings, over form A, which is the lowest with the final ones. These hops can be repeated without end, and each round advances the guest by 2.91 Å along [1 1 0] on average.", "forms": {"A": {"energy, eV": 0.0, "form": "The guest is on a site of C, 0.2 Å from its centre. An atom of C (2.0 Å from the guest) lies off the sites, 1.54 Å from an atom of C."}, "B": {"energy, eV": 1.23, "form": "The guest lies off the sites, 1.64 Å from the nearest."}}, "hops": [{"from": "A", "to": "B", "in which": "an atom of C moves 1.97 Å and the guest moves 1.48 Å", "top, eV": 1.88}, {"from": "B", "to": "A", "in which": "an atom of C moves 1.97 Å and the guest moves 1.48 Å", "top, eV": 1.88}]}, "run_times": ["r²SCAN relaxation of the perfect supercell, in our DFT code (128 atoms): 54 s on 16 vCPUs (AMD EPYC).", "r²SCAN single points at the full cutoff, on the fine mesh with a search for lower electronic states, and on the coarse mesh, in our DFT code (128 atoms): 450 s on 16 vCPUs (AMD EPYC).", "single points in PBEsol, RPBE, optB86b-vdW, in our DFT code (128 atoms): 96 s on 8 vCPUs (AMD EPYC).", "relaxations of a reference crystal or molecule in each functional, in our DFT code, 8 runs (1 to 8 atoms): 5 to 16 s each on 8 vCPUs (AMD EPYC, Intel Xeon).", "a search for forms and paths with the learned potential PET-OMat-S 1.0, which only proposes structures (129 atoms): 3,254 s on 8 vCPUs (Intel Xeon).", "a stretch of the search for the lowest path, which is many r²SCAN relaxations and elastic bands, in our DFT code (129 atoms): 356 s on one H100.", "r²SCAN single points at the full cutoff, on the fine mesh with a search for lower electronic states, and on the coarse mesh, in our DFT code, 5 runs (129 atoms): 29 to 52 s each on one H100.", "single points in PBEsol, RPBE, optB86b-vdW, in our DFT code (129 atoms): 39 s on one H100.", "single points in HSE06, in our DFT code (129 atoms): 51 s on one H100."]}